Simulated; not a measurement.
{"series": "Adsorption of compounds of Mo on fluorinated monoclinic HfO₂(001), with 7.6 bridging F per nm², beyond DFT", "what_changes": "the ligands", "about": "These values are gathered from the members' own records, and the series may have further members that aren't given here. A pair of members is compared in the methods that have both. The methods disagree on it if two put it in opposite orders, each by more than any stated margin, and it's otherwise too close to tell if one is within that margin. Signs are counted likewise. A percentage is null where the mean size is within the margin. Agreement between methods doesn't show that they're right.", "quantities": [{"quantity": "adsorption energy, in eV", "methods_and_checks": ["Plane-wave PAW DFT, with one adsorbate in a periodic slab's cell. A learned potential proposed the poses, r²SCAN+rVV10 relaxed the best, and the other functionals took its lowest structure, which they relaxed again on metals and left as it was elsewhere, so another form may be lower in them. Each value is for the lowest structure found in which the adsorbate stays whole, counted from the clean slab and the free adsorbate, and is negative for binding. A member that reacted in every start, or in effect in its lowest structure, is missing. Reactions weren't searched for and no barrier was calculated, so a member with no remark on a lower product may be only metastable too. Members can also differ in their cell, as each one's coverage shows, and unlike surfaces in their slab's thickness and in how fully they're ended. The methods beyond DFT are single points on r²SCAN+rVV10's structures. The RPA takes the whole slab and PBEsol's orbitals, and rSE adds renormalised single excitations. A CCSD(T)-corrected value is RPA+rSE's on the slab, or failing that r²SCAN+rVV10's, plus CCSD(T)'s difference from it on a capped cluster."], "members": [{"member": "MoO2Cl2", "note": "0.9 per nm²; Mo bonded to the surface's O at 1.94 Å, with 1 Mo–Cl bond much stretched; counted from a metastable form of the clean slab; in r²SCAN+rVV10 its class is unchecked against measurements; its own record has a doubt; in RPA+rSE its class is unchecked against measurements", "RPA+rSE": -2.37, "RPA": -1.94, "r²SCAN+rVV10": -2.22, "rev-vdW-DF2": -1.77, "RPBE-D3": -1.51, "HSE06-D3": -2.28, "ωB97M-V": -2.25}, {"member": "MoF6", "note": "0.9 per nm²; Mo bonded to the surface's O at 1.84 Å, with 1 Mo–F bond much stretched; counted from a metastable form of the clean slab; the search also met a lower product of a reaction, at -1.95 eV in r²SCAN+rVV10; in r²SCAN+rVV10 its class is unchecked against measurements; its own record has a doubt; in RPA+rSE its class is unchecked against measurements", "RPA+rSE": -1.49, "RPA": -1.37, "r²SCAN+rVV10": -1.65, "rev-vdW-DF2": -1.01, "RPBE-D3": -0.46, "HSE06-D3": -1.36, "ωB97M-V": -1.69}, {"member": "Mo(CO)6", "note": "0.9 per nm²; O bonded to the surface's Hf at 2.50 Å; counted from a metastable form of the clean slab; in r²SCAN+rVV10 its class is unchecked against measurements; in RPA+rSE its class is unchecked against measurements", "RPA+rSE": -1.0, "RPA": -0.82, "r²SCAN+rVV10": -0.99, "rev-vdW-DF2": -0.7, "RPBE-D3": -0.55, "HSE06-D3": -1.01, "ωB97M-V": -1.03}], "agreement": {"margin": 0.05, "all methods": {"on_each_member's_sign": {"agree": 3, "disagree": 0}, "on_each_pair's_order": {"agree": 2, "disagree": 1}}, "RPA against RPA+rSE": {"on_each_member's_sign": {"agree": 3, "disagree": 0}, "on_each_pair's_order": {"agree": 3, "disagree": 0}, "mean_difference": 0.243, "mean_absolute_difference_as_percent_of_the_mean_size": 15.0, "mean_absolute_difference_in_changes_between_members_as_percent_of_their_mean_size": 22.6}, "r²SCAN+rVV10 against RPA+rSE": {"on_each_member's_sign": {"agree": 3, "disagree": 0}, "on_each_pair's_order": {"agree": 3, "disagree": 0}, "mean_difference": 0.0, "mean_absolute_difference_as_percent_of_the_mean_size": 6.6, "mean_absolute_difference_in_changes_between_members_as_percent_of_their_mean_size": 22.6}, "rev-vdW-DF2 against RPA+rSE": {"on_each_member's_sign": {"agree": 3, "disagree": 0}, "on_each_pair's_order": {"agree": 3, "disagree": 0}, "mean_difference": 0.46, "mean_absolute_difference_as_percent_of_the_mean_size": 28.4, "mean_absolute_difference_in_changes_between_members_as_percent_of_their_mean_size": 21.9}, "RPBE-D3 against RPA+rSE": {"on_each_member's_sign": {"agree": 3, "disagree": 0}, "on_each_pair's_order": {"agree": 2, "disagree": 1}, "mean_difference": 0.78, "mean_absolute_difference_as_percent_of_the_mean_size": 48.1, "mean_absolute_difference_in_changes_between_members_as_percent_of_their_mean_size": 42.3}, "HSE06-D3 against RPA+rSE": {"on_each_member's_sign": {"agree": 3, "disagree": 0}, "on_each_pair's_order": {"agree": 3, "disagree": 0}, "mean_difference": 0.07, "mean_absolute_difference_as_percent_of_the_mean_size": 4.7, "mean_absolute_difference_in_changes_between_members_as_percent_of_their_mean_size": 10.2}, "ωB97M-V against RPA+rSE": {"on_each_member's_sign": {"agree": 3, "disagree": 0}, "on_each_pair's_order": {"agree": 3, "disagree": 0}, "mean_difference": -0.0367, "mean_absolute_difference_as_percent_of_the_mean_size": 7.2, "mean_absolute_difference_in_changes_between_members_as_percent_of_their_mean_size": 23.4}}}]}